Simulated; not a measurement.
{"material": "R-3m Bi₃Se₄(0001) on P6₃/mmc MoSe₂(0001)", "family": "metals on semiconductors and insulators", "design": {"substrate": "MoSe2", "film": "Bi3Se4", "fit": 1}, "method": "One abrupt interface between two stoichiometric slabs in vacuum, at 0 K, with the film strained to the substrate. Each crystal was relaxed beforehand in r²SCAN+rVV10 in VASP. The learned potential PET-MAD ranked its faces and endings, and with D3 chose the arrangement, and but for a ferromagnet set the film's thinning and inner displacements and each slab's far face, which DFT holds as they are. r²SCAN+rVV10 in our DFT code (PAW, 480 eV, dipole correction) relaxed up to 6 Å on each side of the interface, and the same atoms of each slab alone, for up to three pairs of endings. The values are those of the pair with the highest work of separation less what its two cuts cost in the potential. Band edges are those of the unstrained bulk crystals in HSE06, plus any spin–orbit shift from r²SCAN in VASP, lined up by the atoms' potentials in each slab's middle, and followed to the interface along any field there.", "check_against_measurements": {"summary": "The barriers were compared with published measurements on 249 pairs, whatever face was measured and with a pair's two barriers related by its measured gap, and were 0.45 eV off for electrons and 0.53 for holes (root mean square), with the largest misses on wide gaps. Their differences between two substrates under one metal beat predicting none, though for electrons only narrowly without the gaps of over 5 eV, but those between two metals on one substrate didn't: they were 0.44 eV off against 0.38, though 70% of those measured at 0.2 eV or more had the right sign. The works were compared with those of 62 pairs, mostly from liquid drops on ceramics or glass and then raised by 28% (the median by which the solid metals' calculated surface energies exceed their liquids' measured surface tensions), and were 0.76 J/m² too high on average, most of all on nitrides, SiC and diamond, and their differences were worse than predicting none (1.04 against 0.54 J/m²). The dipole is unchecked. Where two metals' barriers were calculated to differ by 0.65 eV or more, the measured difference was typically a third of that, so a ranking of metals is the calculation's, and may not hold in real contacts. The 25 electron barriers that were calculated at 0.6 eV or less, with 1.5 eV or more for holes, were 0.5 eV too low on average. About a fifth of the library was added after this comparison: most of its magnets, ordered alloys and semimetals, every crystal of over 24 atoms, and those with Pr, Nd or a noble gas. Eleven electron barriers with those metals, seven of them Cr's, were then 0.77 eV off, or 0.43 without Cr on BN, which was 2.2 eV too low. Three more were stopped unfinished.", "properties": {"electron barrier": {"bar": "missed, with an error in a change of substrate of 0.63 eV, against a bar of 0.40 and 1.31 for predicting no change", "least_change_taken_as_resolved": "0.65 eV"}, "hole barrier": {"bar": "missed, with an error in a change of substrate of 0.80 eV, against a bar of 0.40 and 1.71 for predicting no change", "least_change_taken_as_resolved": "0.8 eV"}}, "failed": {"a barrier's change between two metals on one substrate": "an error of 0.44 eV, against a bar of 0.40 and 0.38 for predicting no change", "work of separation": "an error in a change of 1.04 J/m², against a bar of 0.45 and 0.54 for predicting no change"}}, "known_limit": "Against measurements of liquid metals on crystals with a gap, this method's works of separation did worse than predicting no change. They are those of ideal, clean faces, and can be many times the measured ones, above all on diamond, SiC and nitrides.", "warnings": ["Nothing tests whether the two crystals would react, or whether this interface could be grown. Other faces, endings or oxygen contents can give very different values."], "substrate": {"formula": "MoSe2", "space_group": "P6_3/mmc", "lattice_lengths_A": [3.31, 3.31, 13.126], "face": "(0001)", "cells_in_the_ending": 1, "outer_planes_before_relaxing": "Se, Mo at 1.7 Å", "hse06_gap_eV": 1.4, "spin_orbit_coupling_included": true, "bare_ionisation_energy_eV": 5.4, "bare_electron_affinity_eV": 4.0}, "film": {"formula": "Bi3Se4", "space_group": "R-3m", "lattice_lengths_A": [4.327, 4.327, 37.874], "face": "(0001)", "cells_in_the_ending": 1, "outer_planes_before_relaxing": "Se, Bi at 1.4 Å", "bare_work_function_eV": 4.81}, "fit": "4 cells of Bi₃Se₄(0001) on 7 of MoSe₂(0001), with [2-1-10] along [5-4-10], in 66.4 Å² and 112 atoms; the film is strained by +1.2% and +1.2% in the plane and −1.8% along its normal", "values": {"electron_barrier_eV": 0.82, "hole_barrier_eV": 0.58, "work_of_separation_J_per_m2": 0.26, "shortest_distance_across_A": 3.54, "interface_dipole_eV": -0.0}, "standard_errors": {}, "definitions": {"electron_barrier_eV": "The substrate's conduction edge less the Fermi level.", "hole_barrier_eV": "The Fermi level less the substrate's valence edge.", "work_of_separation_J_per_m2": "The energy to part the interface into two relaxed slabs, with the film still strained.", "shortest_distance_across_A": "The shortest distance between an atom of the substrate and one of the film.", "interface_dipole_eV": "How far joining raises the film's levels against the substrate's, from where a common vacuum level puts them."}, "search": ["the learned potential PET-MAD, with D3's dispersion, relaxed 32 placings, and has a work of separation of 0.28 J/m² for this one", "MoSe₂ ends, before relaxing and in one cell of its face, in Se, Mo at 1.7 Å", "Bi₃Se₄ ends, before relaxing and in one cell of its face, in Se, Bi at 1.4 Å"], "other_endings": [], "bonding": "shortest distance across 3.54 Å (Se–Se, the film's atom first); contacts within 1.17 times their covalent radii and 0.7 Å of both atoms' shortest: none", "structure": {"cell_A": [[-1.655, 8.6, 0.0], [-6.62, -5.733, 0.0], [0.0, 0.0, 50.4]], "symbols": "Se Mo Se Se Mo Se Se Mo Se Se Mo Se Se Mo Se Se Mo Se Se Mo Se Se Mo Se Se Mo Se Se Mo Se Se Mo Se Se Mo Se Se Mo Se Se Mo Se Se Mo Se Se Mo Se Se Mo Se Se Mo Se Se Mo Se Se Mo Se Se Mo Se Se Mo Se Se Mo Se Se Mo Se Se Mo Se Se Mo Se Se Mo Se Se Mo Se Se Bi Se Bi Se Bi Se Se Bi Se Bi Se Bi Se Se Bi Se Bi Se Bi Se Se Bi Se Bi Se Bi Se", "substrate_atoms": 84, "positions_from_the_learned_potential_A": [[-3.31, -1.91, 7.1], [-4.96, -0.96, 8.76], [-3.31, -1.91, 10.4], [-4.96, -0.96, 13.69], [-3.31, -1.91, 15.35], [-4.96, -0.96, 17.01], [-3.31, -1.91, 20.25], [-4.96, -0.96, 21.91], [-3.31, -1.91, 23.57], [-4.97, -0.95, 26.86], [-3.32, -1.91, 28.5], [-4.97, -0.96, 30.17], [-4.96, 0.96, 7.1], [-6.62, 1.91, 8.76], [-4.96, 0.95, 10.4], [-6.62, 1.91, 13.69], [-4.96, 0.96, 15.35], [-6.62, 1.91, 17.01], [-4.96, 0.96, 20.25], [-6.62, 1.91, 21.91], [-4.96, 0.96, 23.57], [-6.62, 1.92, 26.86], [-4.97, 0.96, 28.52], [-6.63, 1.91, 30.17], [-1.65, 0.96, 7.1], [-3.31, 1.91, 8.76], [-1.65, 0.95, 10.4], [-3.31, 1.91, 13.69], [-1.66, 0.96, 15.35], [-3.31, 1.91, 17.01], [-1.66, 0.96, 20.25], [-3.31, 1.91, 21.91], [-1.66, 0.96, 23.57], [-3.32, 1.91, 26.86], [-1.66, 0.96, 28.52], [-3.31, 1.92, 30.17], [-3.31, 3.82, 7.1], [-4.96, 4.78, 8.76], [-3.31, 3.82, 10.4], [-4.96, 4.78, 13.69], [-3.31, 3.82, 15.35], [-4.96, 4.78, 17.01], [-3.31, 3.82, 20.25], [-4.96, 4.78, 21.91], [-3.31, 3.82, 23.57], [-4.97, 4.77, 26.86], [-3.31, 3.82, 28.5], [-4.95, 4.77, 30.15], [-6.62, 3.82, 7.1], [-6.62, -3.82, 8.76], [-6.62, 3.82, 10.4], [-6.62, -3.82, 13.69], [-6.62, 3.82, 15.35], [-6.62, -3.82, 17.01], [-6.62, 3.82, 20.25], [-6.62, -3.82, 21.91], [-6.62, 3.82, 23.57], [-6.62, -3.82, 26.86], [-6.63, 3.82, 28.52], [-6.63, -3.82, 30.18], [-6.62, -1.91, 7.1], [-1.65, 4.78, 8.76], [-6.62, -1.91, 10.4], [-1.66, 4.78, 13.69], [-6.62, -1.91, 15.35], [-1.66, 4.78, 17.01], [-6.62, -1.91, 20.25], [-1.66, 4.78, 21.91], [-6.62, -1.91, 23.57], [-1.65, 4.78, 26.86], [-6.62, -1.91, 28.51], [-1.66, 4.8, 30.15], [-1.65, 6.69, 7.1], [-1.65, -0.96, 8.76], [-1.65, 6.69, 10.4], [-1.66, -0.96, 13.69], [-1.66, 6.69, 15.35], [-1.66, -0.96, 17.01], [-1.66, 6.69, 20.25], [-1.66, -0.96, 21.91], [-1.66, 6.69, 23.57], [-1.66, -0.95, 26.86], [-1.66, 6.7, 28.5], [-1.67, -0.96, 30.15], [-1.72, 3.85, 43.3], [-2.55, 1.46, 41.94], [-6.69, -3.8, 39.99], [-0.89, -0.45, 38.39], [-2.58, 1.46, 36.8], [-6.68, -3.79, 34.9], [-0.85, -0.4, 33.51], [-4.21, -3.32, 43.3], [-6.69, 2.9, 41.94], [-4.2, 3.37, 39.99], [-5.03, 0.98, 38.39], [-6.67, 2.86, 36.79], [-4.21, 3.37, 34.83], [-5.03, 0.98, 33.47], [-0.9, -0.45, 43.3], [-3.38, 5.76, 41.94], [-7.51, 0.5, 39.99], [-1.72, 3.85, 38.39], [-3.37, 5.76, 36.78], [-7.5, 0.5, 34.83], [-1.72, 3.79, 33.51], [-5.03, 0.98, 43.3], [-5.86, -1.4, 41.94], [-3.38, -0.93, 39.99], [-4.2, -3.32, 38.39], [-5.84, -1.37, 36.79], [-3.37, -0.91, 34.83], [-4.26, -3.29, 33.51]], "relaxed_positions_A": [[-3.31, -1.91, 7.1], [-4.96, -0.96, 8.76], [-3.31, -1.91, 10.4], [-4.96, -0.96, 13.69], [-3.31, -1.91, 15.35], [-4.96, -0.96, 17.01], [-3.31, -1.91, 20.25], [-4.96, -0.96, 21.91], [-3.31, -1.91, 23.57], [-4.97, -0.95, 26.82], [-3.32, -1.92, 28.47], [-4.97, -0.96, 30.14], [-4.96, 0.96, 7.1], [-6.62, 1.91, 8.76], [-4.96, 0.95, 10.4], [-6.62, 1.91, 13.69], [-4.96, 0.96, 15.35], [-6.62, 1.91, 17.01], [-4.96, 0.96, 20.25], [-6.62, 1.91, 21.91], [-4.96, 0.96, 23.57], [-6.62, 1.91, 26.82], [-4.97, 0.95, 28.49], [-6.63, 1.91, 30.14], [-1.65, 0.96, 7.1], [-3.31, 1.91, 8.76], [-1.65, 0.95, 10.4], [-3.31, 1.91, 13.69], [-1.66, 0.96, 15.35], [-3.31, 1.91, 17.01], [-1.66, 0.96, 20.25], [-3.31, 1.91, 21.91], [-1.66, 0.96, 23.57], [-3.32, 1.9, 26.82], [-1.66, 0.95, 28.48], [-3.31, 1.91, 30.14], [-3.31, 3.82, 7.1], [-4.96, 4.78, 8.76], [-3.31, 3.82, 10.4], [-4.96, 4.78, 13.69], [-3.31, 3.82, 15.35], [-4.96, 4.78, 17.01], [-3.31, 3.82, 20.25], [-4.96, 4.78, 21.91], [-3.31, 3.82, 23.57], [-4.97, 4.77, 26.82], [-3.31, 3.82, 28.47], [-4.96, 4.77, 30.12], [-6.62, 3.82, 7.1], [-6.62, -3.82, 8.76], [-6.62, 3.82, 10.4], [-6.62, -3.82, 13.69], [-6.62, 3.82, 15.35], [-6.62, -3.82, 17.01], [-6.62, 3.82, 20.25], [-6.62, -3.82, 21.91], [-6.62, 3.82, 23.57], [-6.62, -3.82, 26.82], [-6.62, 3.82, 28.48], [-6.63, -3.82, 30.14], [-6.62, -1.91, 7.1], [-1.65, 4.78, 8.76], [-6.62, -1.91, 10.4], [-1.66, 4.78, 13.69], [-6.62, -1.91, 15.35], [-1.66, 4.78, 17.01], [-6.62, -1.91, 20.25], [-1.66, 4.78, 21.91], [-6.62, -1.91, 23.57], [-1.65, 4.78, 26.82], [-6.62, -1.91, 28.48], [-1.66, 4.79, 30.12], [-1.65, 6.69, 7.1], [-1.65, -0.96, 8.76], [-1.65, 6.69, 10.4], [-1.66, -0.96, 13.69], [-1.66, 6.69, 15.35], [-1.66, -0.96, 17.01], [-1.66, 6.69, 20.25], [-1.66, -0.96, 21.91], [-1.66, 6.69, 23.57], [-1.66, -0.95, 26.81], [-1.66, 6.69, 28.47], [-1.67, -0.96, 30.12], [-1.71, 3.88, 43.27], [-2.54, 1.49, 41.91], [-6.68, -3.77, 39.96], [-0.88, -0.42, 38.36], [-2.58, 1.43, 36.79], [-6.66, -3.74, 34.9], [-0.87, -0.46, 33.53], [-4.2, -3.29, 43.27], [-6.68, 2.92, 41.91], [-4.19, 3.4, 39.96], [-5.02, 1.01, 38.36], [-6.7, 2.84, 36.78], [-4.19, 3.43, 34.85], [-5.03, 0.95, 33.48], [-0.89, -0.42, 43.27], [-3.37, 5.79, 41.91], [-7.5, 0.53, 39.96], [-1.71, 3.88, 38.36], [-3.38, 5.72, 36.78], [-7.48, 0.56, 34.86], [-1.73, 3.78, 33.52], [-5.02, 1.01, 43.27], [-5.85, -1.37, 41.91], [-3.37, -0.9, 39.96], [-4.19, -3.29, 38.36], [-5.86, -1.42, 36.79], [-3.36, -0.86, 34.85], [-4.25, -3.33, 33.52]], "largest_force_eV_per_A": 0.044}, "run_times": ["structure search with the learned potential PET-MAD and D3 (112 atoms): 116 s on 16 vCPUs (AMD EPYC).", "r²SCAN+rVV10 potentials and edges of a bulk crystal in our DFT code (6 atoms): 5 s on 16 vCPUs (AMD EPYC).", "HSE06 band edges of a bulk crystal in our DFT code (6 atoms): 9 s on 16 vCPUs (AMD EPYC).", "r²SCAN+rVV10 relaxation of a slab in our DFT code, 3 runs (28 to 112 atoms): 45 to 215 s each on 16 vCPUs (AMD EPYC).", "r²SCAN+rVV10 single point of a slab in our DFT code, 3 runs (28 to 112 atoms): 113 to 185 s each on 16 vCPUs (AMD EPYC, Intel Xeon)."]}